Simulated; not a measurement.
{"material": "Pmmn Cu₃Sn(001) on P-3m1 CaZn₂As₂(10-11)", "family": "metals on semiconductors and insulators", "design": {"substrate": "CaZn2As2", "film": "Cu3Sn", "fit": 1}, "method": "One abrupt interface between two stoichiometric slabs in vacuum, at 0 K, with the film strained to the substrate. Indices are on the axes of each space group's standard setting. Each crystal was relaxed beforehand in r²SCAN+rVV10 in VASP. The learned potential PET-MAD ranked its faces and endings, and with D3 chose the arrangement, and but for magnetic metals and some other magnets set the film's thinning and inner displacements and each slab's far face, which DFT holds as they are. r²SCAN+rVV10 in our DFT code (PAW, 480 eV, dipole correction) relaxed up to 6 Å on each side of the interface, and the same atoms of each slab alone, for up to three pairs of endings. The values are those of the pair with the highest work of separation less the cost of its two cuts, which is the potential's less what the bare slabs gain in DFT. Band edges are those of the unstrained bulk crystals in HSE06, plus any spin–orbit shift from r²SCAN in VASP, lined up by the atoms' potentials in each slab's middle, and followed to the interface along any field there.", "check_against_measurements": {"summary": "The barriers were compared with published measurements on 249 pairs, whatever face was measured and with a pair's two barriers related by its measured gap, and were 0.45 eV off for electrons and 0.53 for holes (root mean square), with the largest misses on wide gaps. Their differences between two substrates under one metal beat predicting none, though for electrons only narrowly without the gaps of over 5 eV, but those between two metals on one substrate didn't: they were 0.44 eV off against 0.38, though 70% of those measured at 0.2 eV or more had the right sign. The works were compared with those of 62 pairs, mostly from liquid drops on ceramics or glass and then raised by 28% (the median by which the solid metals' calculated surface energies exceed their liquids' measured surface tensions), and were 0.76 J/m² too high on average, most of all on nitrides, SiC and diamond, and their differences were worse than predicting none (1.04 against 0.54 J/m²). The dipole is unchecked. Where two metals' barriers were calculated to differ by 0.65 eV or more, the measured difference was typically a third of that, so a ranking of metals is the calculation's, and may not hold in real contacts. The 25 electron barriers that were calculated at 0.6 eV or less, with 1.5 eV or more for holes, were 0.5 eV too low on average. About a fifth of the library was added after this comparison: most of its magnets, ordered alloys and semimetals, every crystal of over 24 atoms, and those with Pr, Nd or a noble gas. Eleven electron barriers with those metals, seven of them Cr's, were then 0.77 eV off, or 0.43 without Cr on BN, which was 2.2 eV too low. Three more were stopped unfinished.", "properties": {"electron barrier": {"bar": "missed, with an error in a change of substrate of 0.63 eV, against a bar of 0.40 and 1.31 for predicting no change", "least_change_taken_as_resolved": "0.65 eV"}, "hole barrier": {"bar": "missed, with an error in a change of substrate of 0.80 eV, against a bar of 0.40 and 1.71 for predicting no change", "least_change_taken_as_resolved": "0.8 eV"}}, "failed": {"a barrier's change between two metals on one substrate": "an error of 0.44 eV, against a bar of 0.40 and 0.38 for predicting no change", "work of separation": "an error in a change of 1.04 J/m², against a bar of 0.45 and 0.54 for predicting no change"}}, "known_limit": "Against measurements of liquid metals on crystals with a gap, this method's works of separation did worse than predicting no change. They are those of ideal, clean faces, and can be many times the measured ones, above all on diamond, SiC and nitrides.", "warnings": ["Nothing tests how far the two crystals would react in time, or whether this interface could be grown. Other faces, endings or oxygen contents can give very different values."], "caution": "Some of these results are doubtful; see the notes after them.", "substrate": {"formula": "CaZn2As2", "space_group": "P-3m1", "lattice_lengths_A": [4.134, 4.134, 6.963], "face": "(10-11)", "cells_in_the_ending": 1, "outer_planes_before_relaxing": "Zn, CaAs at 0.8 Å, As at 1.2 Å, Zn at 1.9 Å", "on_the_relaxed_bare_face": "each element's outermost atom lies at a depth of 0.0 Å for Zn, 0.1 Å for As and 0.4 Å for Ca", "hse06_gap_eV": 1.21, "r2scan_rvv10_gap_without_spin_orbit_coupling_eV": 0.89, "spin_orbit_coupling_included": true, "bare_ionisation_energy_eV": 4.0, "bare_electron_affinity_eV": 2.79}, "film": {"formula": "Cu3Sn", "space_group": "Pmmn", "lattice_lengths_A": [4.282, 5.459, 4.757], "face": "(001)", "cells_in_the_ending": 1, "outer_planes_before_relaxing": "CuSn, Cu₂ at 0.9 Å, Cu₂ at 2.4 Å", "on_the_relaxed_bare_face": "each element's outermost atom lies at a depth of 0.0 Å for Sn and 0.5 Å for Cu", "note": "The lattice lengths are the unstrained crystal's, and the bare levels the strained film's.", "bare_work_function_eV": 4.59}, "fit": "3 cells of Cu₃Sn(001) on 2 of CaZn₂As₂(10-11), with [100] along [1-210], in 64.7 Å² and 142 atoms; the film is strained by −3.5% and −4.4% in the plane and +5.1% along its normal", "values": {"electron_barrier_eV": 1.12, "hole_barrier_eV": 0.1, "work_of_separation_J_per_m2": 0.72, "shortest_distance_across_A": 2.43, "interface_dipole_eV": 0.68}, "standard_errors": {"electron_barrier_eV": 0.2, "hole_barrier_eV": 0.2, "interface_dipole_eV": 0.2}, "definitions": {"electron_barrier_eV": "The substrate's conduction edge less the Fermi level.", "hole_barrier_eV": "The Fermi level less the substrate's valence edge.", "work_of_separation_J_per_m2": "The energy to part the interface into two relaxed slabs, with the film still strained.", "shortest_distance_across_A": "The shortest distance between an atom of the substrate and one of the film.", "interface_dipole_eV": "How far joining raises the film's levels against the substrate's, from where a common vacuum level puts them.", "standard_errors": "Rough allowances for tied endings, a field in a slab, charge in r²SCAN's bands or a semimetal's gap on the k-mesh. They aren't statistical, and leave out the method's own error."}, "search": ["the learned potential PET-MAD, with D3's dispersion, relaxed 32 placings, and has a work of separation of 0.96 J/m² for this one", "CaZn₂As₂ ends, before relaxing and in one cell of its face, in Zn, CaAs at 0.8 Å, As at 1.2 Å, Zn at 1.9 Å", "Cu₃Sn ends, before relaxing and in one cell of its face, in CuSn, Cu₂ at 0.9 Å, Cu₂ at 2.4 Å"], "other_endings": [], "bonding": "shortest distance across 2.43 Å (Cu–Zn, the film's atom first); contacts within 1.17 times their covalent radii and 0.7 Å of both atoms' shortest: Cu–Zn 10.8 per nm² at 2.43–2.87 Å, Cu–As 1.5 per nm² at 2.68 Å, Sn–As 3.1 per nm² at 2.73–2.98 Å, Sn–Zn 1.5 per nm² at 3.05 Å, Cu–Ca 1.5 per nm² at 3.13 Å, Sn–Ca 4.6 per nm² at 3.19–3.64 Å", "structure": {"cell_A": [[4.134, 0.0, 0.0], [0.0, 15.658, 0.0], [0.0, 0.0, 50.4]], "symbols": "Zn As Ca As Zn Zn As Ca As Zn Zn As Ca As Zn Zn As Ca As Zn Zn As Ca As Zn Zn As Ca As Zn Zn As Ca As Zn Zn As Ca As Zn Zn As Ca As Zn Zn As Ca As Zn Zn As Ca As Zn Zn As Ca As Zn Zn As Ca As Zn Zn As Ca As Zn Sn Cu Cu Cu Cu Cu Cu Sn Sn Cu Cu Cu Cu Cu Cu Sn Sn Cu Cu Cu Cu Cu Cu Sn Sn Cu Cu Cu Cu Cu Cu Sn Sn Cu Cu Cu Cu Cu Cu Sn Sn Cu Cu Cu Cu Cu Cu Sn Sn Cu Cu Cu Cu Cu Cu Sn Sn Cu Cu Cu Cu Cu Cu Sn Sn Cu Cu Cu Cu Cu Cu Sn", "substrate_atoms": 70, "positions_from_the_learned_potential_A": [[4.13, 2.44, 7.4], [2.06, 3.7, 7.52], [4.12, 5.82, 7.84], [4.12, 0.1, 7.97], [2.06, 1.23, 8.87], [2.07, 4.06, 10.02], [4.13, 5.31, 10.75], [2.06, 7.47, 10.99], [2.06, 1.79, 11.28], [0.0, 3.03, 11.94], [4.13, 5.73, 13.23], [2.07, 6.96, 13.94], [2.07, 1.28, 14.18], [4.13, 3.43, 14.42], [2.07, 4.66, 15.12], [2.07, 7.37, 16.42], [2.07, 0.77, 17.12], [0.0, 2.92, 17.36], [2.07, 5.07, 17.6], [0.0, 6.3, 18.31], [2.07, 1.18, 19.6], [0.0, 2.41, 20.31], [2.07, 4.56, 20.55], [4.13, 6.7, 20.78], [0.0, 0.11, 21.49], [4.13, 2.81, 22.78], [2.08, 4.04, 23.44], [0.04, 6.18, 23.72], [4.06, 0.52, 24.01], [1.97, 1.75, 24.72], [2.08, 4.4, 25.88], [0.12, 5.71, 26.63], [0.02, 15.63, 27.06], [2.26, 2.24, 27.16], [2.87, 4.66, 28.35], [2.06, 10.27, 7.4], [4.13, 11.53, 7.52], [2.06, 13.65, 7.84], [2.06, 7.93, 7.97], [4.13, 9.06, 8.87], [0.0, 11.89, 10.02], [2.06, 13.14, 10.75], [4.13, 15.3, 10.99], [4.13, 9.62, 11.28], [2.07, 10.85, 11.94], [2.07, 13.56, 13.23], [0.0, 14.79, 13.94], [0.0, 9.11, 14.18], [2.07, 11.26, 14.42], [0.0, 12.49, 15.12], [4.13, 15.2, 16.42], [0.0, 8.6, 17.12], [2.07, 10.75, 17.36], [4.13, 12.9, 17.6], [2.07, 14.13, 18.31], [4.13, 9.0, 19.6], [2.07, 10.24, 20.31], [-0.0, 12.38, 20.55], [2.07, 14.53, 20.78], [2.07, 7.94, 21.49], [2.07, 10.64, 22.78], [4.11, 11.9, 23.45], [2.03, 14.02, 23.77], [2.14, 8.34, 23.96], [0.08, 9.59, 24.59], [0.03, 12.27, 25.93], [2.05, 13.45, 26.75], [2.3, 7.85, 26.9], [0.26, 10.0, 27.06], [2.43, 11.1, 28.0], [2.79, 10.37, 43.0], [2.79, 7.76, 42.58], [0.72, 6.48, 41.94], [0.72, 9.03, 41.93], [2.79, 6.42, 40.44], [2.79, 9.09, 40.44], [0.72, 10.37, 39.78], [0.72, 7.76, 39.42], [2.79, 10.37, 37.99], [2.79, 7.76, 37.67], [0.72, 6.47, 36.97], [0.72, 9.05, 36.97], [2.79, 6.44, 35.47], [2.79, 9.08, 35.47], [0.71, 10.36, 34.77], [0.71, 7.77, 34.42], [2.76, 10.38, 33.01], [2.76, 7.78, 32.53], [0.7, 6.45, 31.99], [0.68, 9.12, 31.96], [2.75, 6.34, 30.41], [2.73, 9.21, 30.43], [0.65, 10.47, 29.64], [0.66, 7.77, 29.67], [2.79, 5.15, 43.0], [2.79, 2.54, 42.58], [0.72, 1.26, 41.94], [0.72, 3.81, 41.93], [2.79, 1.2, 40.44], [2.79, 3.87, 40.44], [0.72, 5.15, 39.78], [0.72, 2.54, 39.42], [2.79, 5.15, 37.99], [2.79, 2.54, 37.67], [0.72, 1.25, 36.97], [0.72, 3.83, 36.97], [2.79, 1.22, 35.47], [2.79, 3.86, 35.47], [0.72, 5.17, 34.78], [0.72, 2.55, 34.52], [2.78, 5.18, 33.03], [2.8, 2.56, 32.8], [0.74, 1.3, 32.11], [0.72, 3.82, 32.06], [2.8, 1.22, 30.61], [2.78, 3.79, 30.61], [0.74, 5.06, 29.77], [0.69, 2.46, 29.37], [2.79, 15.59, 43.0], [2.79, 12.98, 42.58], [0.72, 11.7, 41.94], [0.72, 14.25, 41.93], [2.79, 11.64, 40.44], [2.79, 14.31, 40.44], [0.72, 15.59, 39.78], [0.72, 12.98, 39.42], [2.79, 15.59, 37.99], [2.79, 12.98, 37.67], [0.72, 11.69, 36.97], [0.72, 14.27, 36.97], [2.79, 11.66, 35.47], [2.79, 14.3, 35.47], [0.73, 15.58, 34.8], [0.72, 12.96, 34.49], [2.81, 15.59, 33.05], [2.79, 12.96, 32.7], [0.7, 11.71, 31.96], [0.74, 14.25, 32.11], [2.77, 11.73, 30.46], [2.81, 14.36, 30.58], [0.74, 15.63, 30.04], [0.76, 13.13, 29.44]], "relaxed_positions_A": [[4.13, 2.44, 7.4], [2.06, 3.7, 7.52], [4.12, 5.82, 7.84], [4.12, 0.1, 7.97], [2.06, 1.23, 8.87], [2.07, 4.06, 10.02], [4.13, 5.31, 10.75], [2.06, 7.47, 10.99], [2.06, 1.79, 11.28], [0.0, 3.03, 11.94], [4.13, 5.73, 13.23], [2.07, 6.96, 13.94], [2.07, 1.28, 14.18], [4.13, 3.43, 14.42], [2.07, 4.66, 15.12], [2.07, 7.37, 16.42], [2.07, 0.77, 17.12], [0.0, 2.92, 17.36], [2.07, 5.07, 17.6], [0.0, 6.3, 18.31], [2.07, 1.18, 19.6], [0.0, 2.41, 20.31], [2.07, 4.56, 20.55], [4.13, 6.7, 20.78], [0.0, 0.11, 21.49], [4.13, 2.81, 22.78], [2.08, 4.04, 23.43], [0.04, 6.18, 23.73], [4.08, 0.53, 24.01], [1.99, 1.76, 24.7], [2.09, 4.38, 25.86], [0.15, 5.68, 26.66], [0.02, 15.64, 27.02], [2.25, 2.23, 27.17], [2.82, 4.63, 28.34], [2.06, 10.27, 7.4], [4.13, 11.53, 7.52], [2.06, 13.65, 7.84], [2.06, 7.93, 7.97], [4.13, 9.06, 8.87], [0.0, 11.89, 10.02], [2.06, 13.14, 10.75], [4.13, 15.3, 10.99], [4.13, 9.62, 11.28], [2.07, 10.85, 11.94], [2.07, 13.56, 13.23], [0.0, 14.79, 13.94], [0.0, 9.11, 14.18], [2.07, 11.26, 14.42], [0.0, 12.49, 15.12], [4.13, 15.2, 16.42], [0.0, 8.6, 17.12], [2.07, 10.75, 17.36], [4.13, 12.9, 17.6], [2.07, 14.13, 18.31], [4.13, 9.0, 19.6], [2.07, 10.24, 20.31], [0.0, 12.38, 20.55], [2.07, 14.53, 20.78], [2.07, 7.94, 21.49], [2.07, 10.64, 22.78], [4.11, 11.89, 23.45], [2.03, 14.03, 23.77], [2.14, 8.34, 23.96], [0.08, 9.59, 24.58], [0.02, 12.29, 25.93], [2.05, 13.46, 26.77], [2.33, 7.86, 26.92], [0.3, 10.03, 27.05], [2.46, 11.05, 28.05], [2.78, 10.38, 43.11], [2.78, 7.77, 42.7], [0.71, 6.49, 42.06], [0.71, 9.04, 42.05], [2.78, 6.43, 40.56], [2.78, 9.1, 40.56], [0.71, 10.38, 39.9], [0.71, 7.77, 39.54], [2.78, 10.38, 38.1], [2.78, 7.77, 37.79], [0.71, 6.48, 37.09], [0.71, 9.06, 37.09], [2.78, 6.45, 35.59], [2.78, 9.09, 35.58], [0.7, 10.37, 34.92], [0.7, 7.78, 34.46], [2.75, 10.37, 33.1], [2.74, 7.79, 32.5], [0.68, 6.45, 31.97], [0.66, 9.14, 31.94], [2.74, 6.35, 30.4], [2.71, 9.22, 30.42], [0.62, 10.5, 29.67], [0.64, 7.77, 29.63], [2.78, 5.16, 43.11], [2.78, 2.55, 42.7], [0.71, 1.27, 42.06], [0.71, 3.82, 42.05], [2.78, 1.21, 40.56], [2.78, 3.88, 40.56], [0.71, 5.16, 39.9], [0.71, 2.55, 39.54], [2.78, 5.16, 38.1], [2.78, 2.55, 37.79], [0.71, 1.26, 37.09], [0.71, 3.84, 37.09], [2.78, 1.23, 35.59], [2.78, 3.87, 35.58], [0.71, 5.18, 34.92], [0.72, 2.56, 34.58], [2.77, 5.22, 33.12], [2.79, 2.58, 32.81], [0.73, 1.31, 32.15], [0.71, 3.84, 32.1], [2.78, 1.24, 30.66], [2.77, 3.82, 30.64], [0.71, 5.06, 29.78], [0.67, 2.45, 29.39], [2.78, 15.6, 43.11], [2.78, 12.99, 42.7], [0.71, 11.71, 42.06], [0.71, 14.26, 42.05], [2.78, 11.65, 40.56], [2.78, 14.32, 40.56], [0.71, 15.6, 39.9], [0.71, 12.99, 39.54], [2.78, 15.6, 38.1], [2.78, 12.99, 37.79], [0.71, 11.7, 37.09], [0.71, 14.28, 37.09], [2.78, 11.67, 35.59], [2.78, 14.31, 35.58], [0.71, 15.59, 34.94], [0.72, 12.97, 34.54], [2.8, 15.6, 33.14], [2.78, 12.96, 32.71], [0.69, 11.72, 31.97], [0.73, 14.26, 32.13], [2.75, 11.74, 30.49], [2.8, 14.37, 30.62], [0.72, 15.63, 30.07], [0.74, 13.15, 29.42]], "largest_force_eV_per_A": 0.021}, "notes_on_the_results": {"warnings": ["The Fermi level has reached r²SCAN's own valence band, whose carriers hold it back, so the barriers are less sure. The edges are read just behind the relaxed atoms.", "The joined cell has rearranged, moving an atom of Zn in CaZn₂As₂ by 1.9 Å, and another search could end elsewhere."]}, "run_times": ["structure search with the learned potential PET-MAD and D3 (142 atoms): 193 s on 16 vCPUs (Intel Xeon).", "r²SCAN+rVV10 potentials and edges of a bulk crystal in our DFT code (5 atoms): 8 s on 16 vCPUs (Intel Xeon).", "HSE06 band edges of a bulk crystal in our DFT code (5 atoms): 12 s on 16 vCPUs (Intel Xeon).", "r²SCAN+rVV10 relaxation of a slab in our DFT code, 3 runs (70 to 142 atoms): 203 to 712 s each on 16 vCPUs (AMD EPYC, Intel Xeon).", "r²SCAN+rVV10 single point of a slab in our DFT code, 3 runs (70 to 142 atoms): 85 to 432 s each on 16 vCPUs (AMD EPYC)."]}